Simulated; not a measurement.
{"material": "R-3m Y₂C(0001) on Pn-3m Cu₂O(111)", "family": "metals on semiconductors and insulators", "design": {"substrate": "Cu2O", "film": "Y2C", "fit": 1}, "method": "One abrupt interface between two stoichiometric slabs in vacuum, at 0 K, with the film strained to the substrate. Indices are on the axes of each space group's standard setting. Each crystal was relaxed beforehand in r²SCAN+rVV10 in VASP. The learned potential PET-MAD ranked its faces and endings, and with D3 chose the arrangement, and but for magnetic metals and some other magnets set the film's thinning and inner displacements and each slab's far face, which DFT holds as they are. r²SCAN+rVV10 in our DFT code (PAW, 480 eV, dipole correction) relaxed up to 6 Å on each side of the interface, and the same atoms of each slab alone, for up to three pairs of endings. The values are those of the pair with the highest work of separation less the cost of its two cuts, which is the potential's less what the bare slabs gain in DFT. Band edges are those of the unstrained bulk crystals in HSE06, plus any spin–orbit shift from r²SCAN in VASP, lined up by the atoms' potentials in each slab's middle, and followed to the interface along any field there.", "check_against_measurements": {"summary": "The barriers were compared with published measurements on 249 pairs, whatever face was measured and with a pair's two barriers related by its measured gap, and were 0.45 eV off for electrons and 0.53 for holes (root mean square), with the largest misses on wide gaps. Their differences between two substrates under one metal beat predicting none, though for electrons only narrowly without the gaps of over 5 eV, but those between two metals on one substrate didn't: they were 0.44 eV off against 0.38, though 70% of those measured at 0.2 eV or more had the right sign. The works were compared with those of 62 pairs, mostly from liquid drops on ceramics or glass and then raised by 28% (the median by which the solid metals' calculated surface energies exceed their liquids' measured surface tensions), and were 0.76 J/m² too high on average, most of all on nitrides, SiC and diamond, and their differences were worse than predicting none (1.04 against 0.54 J/m²). The dipole is unchecked. Where two metals' barriers were calculated to differ by 0.65 eV or more, the measured difference was typically a third of that, so a ranking of metals is the calculation's, and may not hold in real contacts. The 25 electron barriers that were calculated at 0.6 eV or less, with 1.5 eV or more for holes, were 0.5 eV too low on average. About a fifth of the library was added after this comparison: most of its magnets, ordered alloys and semimetals, every crystal of over 24 atoms, and those with Pr, Nd or a noble gas. Eleven electron barriers with those metals, seven of them Cr's, were then 0.77 eV off, or 0.43 without Cr on BN, which was 2.2 eV too low. Three more were stopped unfinished.", "properties": {"electron barrier": {"bar": "missed, with an error in a change of substrate of 0.63 eV, against a bar of 0.40 and 1.31 for predicting no change", "least_change_taken_as_resolved": "0.65 eV"}, "hole barrier": {"bar": "missed, with an error in a change of substrate of 0.80 eV, against a bar of 0.40 and 1.71 for predicting no change", "least_change_taken_as_resolved": "0.8 eV"}}, "failed": {"a barrier's change between two metals on one substrate": "an error of 0.44 eV, against a bar of 0.40 and 0.38 for predicting no change", "work of separation": "an error in a change of 1.04 J/m², against a bar of 0.45 and 0.54 for predicting no change"}}, "known_limit": "Against measurements of liquid metals on crystals with a gap, this method's works of separation did worse than predicting no change. They are those of ideal, clean faces, and can be many times the measured ones, above all on diamond, SiC and nitrides.", "warnings": ["Nothing tests how far the two crystals would react in time, or whether this interface could be grown. Other faces, endings or oxygen contents can give very different values."], "caution": "Some of these results are doubtful; see the notes after them.", "substrate": {"formula": "Cu2O", "space_group": "Pn-3m", "lattice_lengths_A": [4.24, 4.24, 4.24], "face": "(111)", "cells_in_the_ending": 1, "outer_planes_before_relaxing": "O, Cu₄ at 0.6 Å, O at 1.2 Å, O at 2.4 Å", "on_the_relaxed_bare_face": "each element's outermost atom lies at a depth of 0.0 Å for O and 0.6 Å for Cu", "hse06_gap_eV": 1.95, "r2scan_rvv10_gap_without_spin_orbit_coupling_eV": 0.79, "spin_orbit_coupling_included": true, "bare_ionisation_energy_eV": 5.73, "bare_electron_affinity_eV": 3.78}, "film": {"formula": "Y2C", "space_group": "R-3m", "lattice_lengths_A": [3.61, 3.61, 18.305], "face": "(0001)", "cells_in_the_ending": 1, "outer_planes_before_relaxing": "Y, C at 1.3 Å, Y at 2.7 Å", "on_the_relaxed_bare_face": "each element's outermost atom lies at a depth of 0.0 Å for Y and 1.3 Å for C", "note": "The lattice lengths are the unstrained crystal's, and the bare levels the strained film's.", "bare_work_function_eV": 4.17}, "fit": "3 cells of Y₂C(0001) on 1 of Cu₂O(111), with [1-100] along [10-1], in 31.1 Å² and 72 atoms; the film is strained by −4.1% and −4.1% in the plane and +2.3% along its normal", "values": {"electron_barrier_eV": 0.51, "hole_barrier_eV": 1.44, "work_of_separation_J_per_m2": 4.6, "shortest_distance_across_A": 2.17, "interface_dipole_eV": -0.11}, "standard_errors": {}, "definitions": {"electron_barrier_eV": "The substrate's conduction edge less the Fermi level.", "hole_barrier_eV": "The Fermi level less the substrate's valence edge.", "work_of_separation_J_per_m2": "The energy to part the interface into two relaxed slabs, with the film still strained.", "shortest_distance_across_A": "The shortest distance between an atom of the substrate and one of the film.", "interface_dipole_eV": "How far joining raises the film's levels against the substrate's, from where a common vacuum level puts them."}, "search": ["the learned potential PET-MAD, with D3's dispersion, relaxed 32 placings, and has a work of separation of 4.75 J/m² for this one", "Cu₂O ends, before relaxing and in one cell of its face, in O, Cu₄ at 0.6 Å, O at 1.2 Å, O at 2.4 Å", "Y₂C ends, before relaxing and in one cell of its face, in Y, C at 1.3 Å, Y at 2.7 Å"], "other_endings": [], "bonding": "shortest distance across 2.17 Å (Y–O, the film's atom first); contacts within 1.17 times their covalent radii and 0.7 Å of both atoms' shortest: Y–O 19.3 per nm² at 2.17–2.37 Å, Y–Cu 3.2 per nm² at 2.89 Å", "structure": {"cell_A": [[5.996, 0.0, 0.0], [-2.998, 5.193, 0.0], [0.0, 0.0, 44.8]], "symbols": "O Cu Cu Cu Cu O O Cu Cu Cu Cu O O Cu Cu Cu Cu O O Cu Cu Cu Cu O O Cu Cu Cu Cu O O Cu Cu Cu Cu O O Cu Cu Cu Cu O O Cu Cu Cu Cu O O Cu Cu Cu Cu O Y C Y Y C Y Y C Y Y C Y Y C Y Y C Y", "substrate_atoms": 54, "positions_from_the_learned_potential_A": [[3.0, 1.24, 6.74], [0.07, 2.38, 7.62], [4.49, 0.47, 7.41], [1.52, 0.44, 7.39], [2.97, 2.92, 7.41], [3.0, 4.71, 7.9], [-0.02, 3.45, 9.19], [3.0, 4.97, 9.73], [1.47, 2.62, 9.86], [-1.5, 2.6, 9.85], [-0.01, 5.18, 9.76], [2.99, 1.71, 10.37], [0.0, 0.0, 11.57], [3.0, 1.73, 12.18], [-1.5, 4.33, 12.18], [1.5, 4.33, 12.18], [-0.0, 1.73, 12.18], [-0.0, 3.46, 12.79], [3.0, 1.73, 14.02], [-0.0, 3.46, 14.63], [4.5, 0.87, 14.63], [1.5, 0.87, 14.63], [3.0, 3.46, 14.63], [0.0, 0.0, 15.24], [0.0, 3.46, 16.46], [0.0, 0.0, 17.08], [1.5, 2.6, 17.08], [-1.5, 2.6, 17.08], [3.0, -0.0, 17.08], [3.0, 1.73, 17.69], [0.0, 0.0, 18.91], [3.0, 1.73, 19.52], [-1.5, 4.33, 19.52], [1.5, 4.33, 19.52], [0.0, 1.73, 19.52], [0.0, 3.46, 20.14], [3.0, 1.73, 21.36], [0.0, 3.46, 21.97], [4.5, 0.87, 21.97], [1.5, 0.87, 21.97], [3.0, 3.46, 21.97], [3.0, 5.19, 22.6], [0.02, 3.53, 23.78], [2.91, 5.02, 24.53], [1.5, 2.58, 24.36], [-1.47, 2.67, 24.44], [3.05, 0.12, 24.29], [3.03, 1.79, 25.06], [-0.21, 1.77, 28.02], [2.81, 3.16, 26.51], [-1.4, 4.73, 26.23], [1.33, 4.97, 26.4], [0.06, 1.58, 26.16], [-0.17, 5.17, 27.77], [0.79, 3.5, 38.06], [2.79, 0.04, 36.7], [4.79, 0.04, 35.3], [2.8, 0.01, 31.76], [4.79, 0.02, 30.48], [0.74, 3.47, 28.95], [0.79, 0.04, 38.06], [-0.21, 1.77, 36.7], [1.79, 1.77, 35.3], [-0.2, 1.74, 31.76], [1.8, 1.73, 30.48], [0.82, 0.06, 28.94], [3.79, 1.77, 38.06], [2.79, 3.5, 36.7], [-1.21, 3.5, 35.3], [2.8, 3.47, 31.72], [-1.2, 3.48, 30.49], [3.82, 1.68, 28.94]], "relaxed_positions_A": [[3.0, 1.24, 6.74], [0.07, 2.38, 7.62], [4.49, 0.47, 7.41], [1.52, 0.44, 7.39], [2.97, 2.92, 7.41], [3.0, 4.71, 7.9], [-0.02, 3.45, 9.19], [3.0, 4.97, 9.73], [1.47, 2.62, 9.86], [-1.5, 2.6, 9.85], [-0.01, 5.18, 9.76], [2.99, 1.71, 10.37], [0.0, 0.0, 11.57], [3.0, 1.73, 12.18], [-1.5, 4.33, 12.18], [1.5, 4.33, 12.18], [0.0, 1.73, 12.18], [0.0, 3.46, 12.79], [3.0, 1.73, 14.02], [0.0, 3.46, 14.63], [4.5, 0.87, 14.63], [1.5, 0.87, 14.63], [3.0, 3.46, 14.63], [0.0, 0.0, 15.24], [0.0, 3.46, 16.46], [0.0, 0.0, 17.08], [1.5, 2.6, 17.08], [-1.5, 2.6, 17.08], [3.0, 0.0, 17.08], [3.0, 1.73, 17.69], [0.0, 0.0, 18.91], [3.0, 1.73, 19.52], [-1.5, 4.33, 19.52], [1.5, 4.33, 19.52], [0.0, 1.73, 19.52], [0.0, 3.46, 20.14], [3.0, 1.73, 21.36], [0.0, 3.46, 21.97], [4.5, 0.87, 21.97], [1.5, 0.87, 21.97], [3.0, 3.46, 21.97], [3.0, 5.19, 22.58], [0.06, 3.62, 23.78], [2.95, 5.13, 24.53], [1.52, 2.68, 24.41], [-1.41, 2.78, 24.51], [3.11, 0.19, 24.35], [3.07, 1.9, 25.04], [-0.27, 1.71, 28.06], [2.79, 3.1, 26.64], [-1.42, 4.76, 26.24], [1.42, 4.99, 26.47], [0.16, 1.59, 26.22], [-0.19, 5.1, 27.76], [0.8, 3.49, 38.09], [2.79, 0.03, 36.73], [4.8, 0.03, 35.34], [2.76, -0.05, 31.8], [4.75, -0.05, 30.54], [0.71, 3.4, 29.0], [0.8, 0.03, 38.09], [-0.21, 1.76, 36.73], [1.8, 1.76, 35.34], [-0.24, 1.68, 31.79], [1.76, 1.67, 30.54], [0.78, -0.01, 29.0], [3.8, 1.76, 38.09], [2.79, 3.49, 36.73], [-1.2, 3.49, 35.34], [2.76, 3.41, 31.76], [-1.25, 3.43, 30.54], [3.77, 1.62, 29.0]], "largest_force_eV_per_A": 0.031}, "notes_on_the_results": {"warnings": ["The joined cell has rearranged, moving an atom of O in Cu₂O by 2.5 Å, and another search could end elsewhere.", "The crystals have begun to react or mix, and the values include that. These atoms have lost at least half of their shortest bonds to their own crystal, and are bonded to the other: 1 O of Cu₂O (from Cu to Y) and 3 Cu of Cu₂O (from O to Y)."]}, "run_times": ["structure search with the learned potential PET-MAD and D3 (72 atoms): 190 s on 16 vCPUs (AMD EPYC).", "r²SCAN+rVV10 potentials and edges of a bulk crystal in our DFT code (6 atoms): 6 s on 16 vCPUs (AMD EPYC).", "HSE06 band edges of a bulk crystal in our DFT code (6 atoms): 9 s on 16 vCPUs (AMD EPYC).", "r²SCAN+rVV10 relaxation of a slab in our DFT code, 2 runs (54 to 72 atoms): 121 to 453 s each on 16 vCPUs (Intel Xeon).", "r²SCAN+rVV10 single point of a slab in our DFT code, 2 runs (54 to 72 atoms): 127 to 618 s each on 16 vCPUs (Intel Xeon).", "r²SCAN+rVV10 relaxation of a slab in our DFT code (18 atoms): 109 s on 16 vCPUs (Intel Xeon).", "r²SCAN+rVV10 single point of a slab in our DFT code (18 atoms): 39 s on 16 vCPUs (Intel Xeon)."]}